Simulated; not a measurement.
{"series": "Wet etching by OH⁻, with 3 further water molecules: Si–CH₃, with OH or OSiH₃ on the centre", "what_changes": "the number of OSiH₃ groups on the centre", "about": "These values are gathered from the members' own records, and the series may have further members that aren't given here. A pair of members is compared in the methods that have both. The methods disagree on it if two put it in opposite orders, each by more than any stated margin, and it's otherwise too close to tell if one is within that margin. Signs are counted likewise. A percentage is null where the mean size is within the margin. Agreement between methods doesn't show that they're right.", "quantities": [{"quantity": "the free-energy barrier at 25 °C, in kJ/mol, as the largest rise from the separate reactants, their complex or an intermediate", "methods_and_checks": ["Each cluster is a free molecule, whose name gives the bond that breaks after a dash, or as atoms 1 and 2 of its SMILES, and one step's rate isn't a film's etch rate. The functionals' values are def2-TZVPD single points by PySCF 2.15.1, in SMD water unless another continuum is named, on B3LYP-D4's structures, which a learned potential proposed, and with B3LYP-D4's vibrations. Any CCSD(T) is Psi4 1.11's DLPNO, with MP2's correction to the basis limit and ωB97M-V's solvation. The separate reactants are the cluster alone, and the etchant with its waters, each at 1 mol/L but for water, which is pure. Every method's barrier is along the path whose top is the lowest found by ωB97M-V, though it may start from a minimum beside that path, and every method's highest free energy is on that same path, which needn't be the lowest by the other methods. These calculations missed their check against measurements. ωB97M-V's barriers are 13 kJ/mol (17%) off on average for molecules in water, and order 49 of 53 clearly different pairs rightly, but its differences are about as far off as the measured ones are large. Against films' etch rates it's 27 kJ/mol (30%) off for Si, Ge and their compounds, and 44 (54%) too low for metals' oxides. It orders only 24 of 35 clear pairs of films rightly, and wrongly makes nitride faster than silica in dilute HF, and Ge slower than Si in H₂O₂.", "Water's own path also runs in such a bath, so a barrier above water's doesn't mean that this etchant slows the step."], "members": [{"member": "Si(OH)₃–CH₃", "note": "Associative.", "ωB97M-V": 123.7, "PBE0-D3(BJ)": 127.6, "r²SCAN-D4": 128.5, "LC-ωPBE-D3(BJ)": 142.1, "CCSD(T)": 124.9, "ωB97M-V in C-PCM": 117.6}, {"member": "Si(OSiH₃)(OH)₂–CH₃", "note": "Associative. Its record lists a doubt.", "ωB97M-V": 125.5, "PBE0-D3(BJ)": 135.3, "r²SCAN-D4": 131.7, "LC-ωPBE-D3(BJ)": 138.5, "CCSD(T)": 128.9, "ωB97M-V in C-PCM": 127.4}, {"member": "Si(OSiH₃)₂(OH)–CH₃", "note": "Associative.", "ωB97M-V": 139.9, "PBE0-D3(BJ)": 145.4, "r²SCAN-D4": 139.5, "LC-ωPBE-D3(BJ)": 152.6, "ωB97M-V in C-PCM": 132.5}, {"member": "Si(OSiH₃)₃–CH₃", "note": "Associative. Its record lists a doubt.", "ωB97M-V": 133.7, "PBE0-D3(BJ)": 141.9, "r²SCAN-D4": 130.5, "LC-ωPBE-D3(BJ)": 149.8, "CCSD(T)": 139.7, "ωB97M-V in C-PCM": 132.0}], "agreement": {"margin": 4.0, "all methods": {"on_each_member's_sign": {"agree": 4, "disagree": 0}, "on_each_pair's_order": {"agree": 2, "disagree": 0, "too_close_to_tell": 4}}, "PBE0-D3(BJ) against ωB97M-V": {"on_each_member's_sign": {"agree": 4, "disagree": 0}, "on_each_pair's_order": {"agree": 4, "disagree": 0, "too_close_to_tell": 2}, "mean_difference": 6.85, "mean_absolute_difference_as_percent_of_the_mean_size": 5.2, "mean_absolute_difference_in_changes_between_members_as_percent_of_their_mean_size": 35.9}, "r²SCAN-D4 against ωB97M-V": {"on_each_member's_sign": {"agree": 4, "disagree": 0}, "on_each_pair's_order": {"agree": 3, "disagree": 0, "too_close_to_tell": 3}, "mean_difference": 1.85, "mean_absolute_difference_as_percent_of_the_mean_size": 2.8, "mean_absolute_difference_in_changes_between_members_as_percent_of_their_mean_size": 58.8}, "LC-ωPBE-D3(BJ) against ωB97M-V": {"on_each_member's_sign": {"agree": 4, "disagree": 0}, "on_each_pair's_order": {"agree": 4, "disagree": 0, "too_close_to_tell": 2}, "mean_difference": 15.1, "mean_absolute_difference_as_percent_of_the_mean_size": 11.5, "mean_absolute_difference_in_changes_between_members_as_percent_of_their_mean_size": 35.6}, "ωB97M-V in C-PCM against ωB97M-V": {"on_each_member's_sign": {"agree": 4, "disagree": 0}, "on_each_pair's_order": {"agree": 4, "disagree": 0, "too_close_to_tell": 2}, "mean_difference": -3.32, "mean_absolute_difference_as_percent_of_the_mean_size": 3.3, "mean_absolute_difference_in_changes_between_members_as_percent_of_their_mean_size": 56.9}, "CCSD(T) against ωB97M-V": {"on_each_member's_sign": {"agree": 3, "disagree": 0}, "on_each_pair's_order": {"agree": 2, "disagree": 0, "too_close_to_tell": 1}, "mean_difference": 3.53, "mean_absolute_difference_as_percent_of_the_mean_size": 2.8, "mean_absolute_difference_in_changes_between_members_as_percent_of_their_mean_size": 48.0}}}, {"quantity": "the path's highest free energy above the separate reactants at 25 °C, in kJ/mol", "methods_and_checks": ["Each cluster is a free molecule, whose name gives the bond that breaks after a dash, or as atoms 1 and 2 of its SMILES, and one step's rate isn't a film's etch rate. The functionals' values are def2-TZVPD single points by PySCF 2.15.1, in SMD water unless another continuum is named, on B3LYP-D4's structures, which a learned potential proposed, and with B3LYP-D4's vibrations. Any CCSD(T) is Psi4 1.11's DLPNO, with MP2's correction to the basis limit and ωB97M-V's solvation. The separate reactants are the cluster alone, and the etchant with its waters, each at 1 mol/L but for water, which is pure. Every method's barrier is along the path whose top is the lowest found by ωB97M-V, though it may start from a minimum beside that path, and every method's highest free energy is on that same path, which needn't be the lowest by the other methods. These calculations missed their check against measurements. ωB97M-V's barriers are 13 kJ/mol (17%) off on average for molecules in water, and order 49 of 53 clearly different pairs rightly, but its differences are about as far off as the measured ones are large. Against films' etch rates it's 27 kJ/mol (30%) off for Si, Ge and their compounds, and 44 (54%) too low for metals' oxides. It orders only 24 of 35 clear pairs of films rightly, and wrongly makes nitride faster than silica in dilute HF, and Ge slower than Si in H₂O₂.", "Water's own path also runs in such a bath, so a barrier above water's doesn't mean that this etchant slows the step."], "members": [{"member": "Si(OH)₃–CH₃", "ωB97M-V": 123.7, "PBE0-D3(BJ)": 127.6, "r²SCAN-D4": 122.9, "LC-ωPBE-D3(BJ)": 142.1, "CCSD(T)": 124.9, "ωB97M-V in C-PCM": 113.8}, {"member": "Si(OSiH₃)(OH)₂–CH₃", "ωB97M-V": 119.1, "PBE0-D3(BJ)": 126.6, "r²SCAN-D4": 119.0, "LC-ωPBE-D3(BJ)": 137.8, "CCSD(T)": 123.6, "ωB97M-V in C-PCM": 118.9}, {"member": "Si(OSiH₃)₂(OH)–CH₃", "ωB97M-V": 129.2, "PBE0-D3(BJ)": 133.7, "r²SCAN-D4": 125.5, "LC-ωPBE-D3(BJ)": 145.5, "ωB97M-V in C-PCM": 122.7}, {"member": "Si(OSiH₃)₃–CH₃", "ωB97M-V": 133.7, "PBE0-D3(BJ)": 141.9, "r²SCAN-D4": 130.5, "LC-ωPBE-D3(BJ)": 149.8, "CCSD(T)": 139.7, "ωB97M-V in C-PCM": 132.0}], "agreement": {"margin": 4.0, "all methods": {"on_each_member's_sign": {"agree": 4, "disagree": 0}, "on_each_pair's_order": {"agree": 3, "disagree": 1, "too_close_to_tell": 2}}, "PBE0-D3(BJ) against ωB97M-V": {"on_each_member's_sign": {"agree": 4, "disagree": 0}, "on_each_pair's_order": {"agree": 5, "disagree": 0, "too_close_to_tell": 1}, "mean_difference": 6.03, "mean_absolute_difference_as_percent_of_the_mean_size": 4.8, "mean_absolute_difference_in_changes_between_members_as_percent_of_their_mean_size": 32.3}, "r²SCAN-D4 against ωB97M-V": {"on_each_member's_sign": {"agree": 4, "disagree": 0}, "on_each_pair's_order": {"agree": 4, "disagree": 0, "too_close_to_tell": 2}, "mean_difference": -1.95, "mean_absolute_difference_as_percent_of_the_mean_size": 1.5, "mean_absolute_difference_in_changes_between_members_as_percent_of_their_mean_size": 26.8}, "LC-ωPBE-D3(BJ) against ωB97M-V": {"on_each_member's_sign": {"agree": 4, "disagree": 0}, "on_each_pair's_order": {"agree": 5, "disagree": 0, "too_close_to_tell": 1}, "mean_difference": 17.4, "mean_absolute_difference_as_percent_of_the_mean_size": 13.7, "mean_absolute_difference_in_changes_between_members_as_percent_of_their_mean_size": 20.1}, "ωB97M-V in C-PCM against ωB97M-V": {"on_each_member's_sign": {"agree": 4, "disagree": 0}, "on_each_pair's_order": {"agree": 4, "disagree": 1, "too_close_to_tell": 1}, "mean_difference": -4.57, "mean_absolute_difference_as_percent_of_the_mean_size": 3.6, "mean_absolute_difference_in_changes_between_members_as_percent_of_their_mean_size": 68.8}, "CCSD(T) against ωB97M-V": {"on_each_member's_sign": {"agree": 3, "disagree": 0}, "on_each_pair's_order": {"agree": 2, "disagree": 0, "too_close_to_tell": 1}, "mean_difference": 3.9, "mean_absolute_difference_as_percent_of_the_mean_size": 3.1, "mean_absolute_difference_in_changes_between_members_as_percent_of_their_mean_size": 32.9}}}]}